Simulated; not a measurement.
{"series": "The Σ27 (552)[1-10] symmetric tilt boundary in CsCl type crystals", "what_changes": "the crystal", "about": "These values are gathered from the members' own records, and the series may have further members that aren't given here. A pair of members is compared in the methods that have both. The methods disagree on it if two put it in opposite orders, each by more than any stated margin, and it's otherwise too close to tell if one is within that margin. Signs are counted likewise. A percentage is null where the mean size is within the margin. Agreement between methods doesn't show that they're right.", "quantities": [{"quantity": "the boundary's energy, in J/m²", "methods_and_checks": [{"for": ["CoAl"], "about": "DFT at 0 K in the DFT code, on the lowest form that a search with potentials found, but for any that was set aside. The boundary has the crystal's own composition. The parted faces keep the boundary's repeat, with no larger reconstruction, and may keep part of the boundary. A larger repeat or a further search may find a weaker cut. Our energies of conducting compounds' boundaries have no lab check, as we found no usable measurement."}, {"for": ["IrAl", "NiAl", "RhAl", "RuAl"], "about": "DFT at 0 K in the DFT code, on the lowest form that a search with potentials found, but for any that was set aside. r²SCAN relaxed it, and PBEsol and RPBE are single points, scaled to their own bulk volumes. The boundary has the crystal's own composition. The parted faces keep the boundary's repeat, with no larger reconstruction, and may keep part of the boundary. A larger repeat or a further search may find a weaker cut. Our energies of conducting compounds' boundaries have no lab check, as we found no usable measurement."}], "members": [{"member": "CoAl"}, {"member": "IrAl", "note": "Few or none of the search's random starts led straight to this form, so a lower one may well exist. The grains are distorted even in their middles (an atom's neighbours lie up to 0.13 Å from their places), so the two boundaries interact. ", "r²SCAN": 1.556, "PBEsol": 1.503, "RPBE": 1.306}, {"member": "NiAl", "r²SCAN": 1.394, "PBEsol": 1.301, "RPBE": 1.152}, {"member": "RhAl", "r²SCAN": 1.697, "PBEsol": 1.656, "RPBE": 1.436}, {"member": "RuAl", "r²SCAN": 1.704, "PBEsol": 1.707, "RPBE": 1.524}]}, {"quantity": "the work of separation, in J/m²", "methods_and_checks": [{"for": ["CoAl"], "about": "DFT at 0 K in the DFT code, on the lowest form that a search with potentials found, but for any that was set aside. The boundary has the crystal's own composition. The parted faces keep the boundary's repeat, with no larger reconstruction, and may keep part of the boundary. A larger repeat or a further search may find a weaker cut. Our energies of conducting compounds' boundaries have no lab check, as we found no usable measurement."}, {"for": ["IrAl", "NiAl", "RhAl", "RuAl"], "about": "DFT at 0 K in the DFT code, on the lowest form that a search with potentials found, but for any that was set aside. r²SCAN relaxed it, and PBEsol and RPBE are single points, scaled to their own bulk volumes. The boundary has the crystal's own composition. The parted faces keep the boundary's repeat, with no larger reconstruction, and may keep part of the boundary. A larger repeat or a further search may find a weaker cut. Our energies of conducting compounds' boundaries have no lab check, as we found no usable measurement."}], "members": [{"member": "CoAl"}, {"member": "IrAl", "note": "Few or none of the search's random starts led straight to this form, so a lower one may well exist. The grains are distorted even in their middles (an atom's neighbours lie up to 0.13 Å from their places), so the two boundaries interact. ", "r²SCAN": 3.23, "PBEsol": 3.42, "RPBE": 2.65}, {"member": "NiAl", "r²SCAN": 2.92, "PBEsol": 3.09, "RPBE": 2.38}, {"member": "RhAl", "r²SCAN": 2.89, "PBEsol": 3.08, "RPBE": 2.33}, {"member": "RuAl", "r²SCAN": 3.73, "PBEsol": 3.93, "RPBE": 3.12}]}, {"quantity": "the excess volume, in Å³/Å²", "methods_and_checks": [{"for": ["CoAl"], "about": "DFT at 0 K in the DFT code, on the lowest form that a search with potentials found, but for any that was set aside. The boundary has the crystal's own composition. The parted faces keep the boundary's repeat, with no larger reconstruction, and may keep part of the boundary. A larger repeat or a further search may find a weaker cut. Our energies of conducting compounds' boundaries have no lab check, as we found no usable measurement."}, {"for": ["IrAl", "NiAl", "RhAl", "RuAl"], "about": "DFT at 0 K in the DFT code, on the lowest form that a search with potentials found, but for any that was set aside. r²SCAN relaxed it, and PBEsol and RPBE are single points, scaled to their own bulk volumes. The boundary has the crystal's own composition. The parted faces keep the boundary's repeat, with no larger reconstruction, and may keep part of the boundary. A larger repeat or a further search may find a weaker cut. Our energies of conducting compounds' boundaries have no lab check, as we found no usable measurement."}], "members": [{"member": "CoAl"}, {"member": "IrAl", "note": "Few or none of the search's random starts led straight to this form, so a lower one may well exist. The grains are distorted even in their middles (an atom's neighbours lie up to 0.13 Å from their places), so the two boundaries interact. ", "r²SCAN": 0.54}, {"member": "NiAl", "r²SCAN": 0.32}, {"member": "RhAl", "r²SCAN": 0.44}, {"member": "RuAl", "r²SCAN": 0.4}]}]}